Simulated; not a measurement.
{"material": "F-43m ZnTe(110) on P4₂/nmc HfO₂(100)", "family": "junctions of semiconductors and insulators", "design": {"substrate": "HfO2 P4_2/nmc", "film": "ZnTe", "fit": 1}, "method": "One abrupt interface between two stoichiometric slabs in vacuum, at 0 K, with the film strained to the substrate. Indices are on the axes of each space group's standard setting. Each crystal was relaxed beforehand in r²SCAN+rVV10 in VASP. The learned potential PET-MAD ranked its faces and endings, and with D3 chose the arrangement, and but for magnetic metals and some other magnets set the film's thinning and inner displacements and each slab's far face, which DFT holds as they are. r²SCAN+rVV10 in our DFT code (PAW, 480 eV, dipole correction) relaxed up to 6 Å on each side of the interface, and the same atoms of each slab alone, for up to three pairs of endings. The values are those of the pair with the highest work of separation less the cost of its two cuts, which is the potential's less what the bare slabs gain in DFT. Band edges are those of the unstrained bulk crystals in HSE06, plus any spin–orbit shift from r²SCAN in VASP, lined up by the atoms' potentials in each slab's middle, and followed to the interface along any field there.", "check_against_measurements": {"summary": "The valence offsets were compared with published measurements on 103 pairs, whatever face was measured, and the conduction offsets on 40, many of them derived from measured gaps. They were 0.91 and 0.93 eV off (root mean square). Half of the valence offsets were within 0.38 eV, but 19 missed by over 1 eV, and the worst by 3.9 eV. Sorted afterwards, those with a face that is said to be made neutral by a partly filled plane, or with a warning of a field, did no better than predicting no change, and those with a gap of over 6 eV were about 1.2 eV off. The work and the dipole are unchecked. About a fifth of the library was added after this comparison: most of its magnets, ordered alloys and semimetals, every crystal of over 24 atoms, and those with Pr, Nd or a noble gas.", "properties": {"valence offset": {"bar": "missed, with a mean error in a change of 0.92 eV, against a bar of 0.35 and 1.76 for predicting no change", "least_change_taken_as_resolved": "0.95 eV"}, "conduction offset": {"bar": "missed, with a mean error in a change of 0.70 eV, against a bar of 0.35 and 1.42 for predicting no change", "least_change_taken_as_resolved": "0.95 eV"}}}, "known_limit": "Our DFT code often warns that a k-mesh, which is shifted off Γ, lacks the crystal's symmetry. For 107 bulk crystals with that warning, the HSE06 gaps were within 0.1 eV of VASP's. Its effect on the slabs is untested.", "warnings": ["Nothing tests how far the two crystals would react in time, or whether this interface could be grown. Other faces, endings or oxygen contents can give very different values."], "substrate": {"formula": "HfO2", "space_group": "P4_2/nmc", "lattice_lengths_A": [3.564, 3.564, 5.152], "face": "(100)", "cells_in_the_ending": 1, "outer_planes_before_relaxing": "HfO₂, HfO₂ at 1.8 Å", "on_the_relaxed_bare_face": "each element's outermost atom lies at a depth of 0.0 Å for O and 0.3 Å for Hf", "hse06_gap_eV": 6.3, "r2scan_rvv10_gap_without_spin_orbit_coupling_eV": 5.16, "spin_orbit_coupling_included": true, "bare_ionisation_energy_eV": 7.18, "bare_electron_affinity_eV": 0.88}, "film": {"formula": "ZnTe", "space_group": "F-43m", "lattice_lengths_A": [6.085, 6.085, 6.085], "face": "(110)", "cells_in_the_ending": 1, "outer_planes_before_relaxing": "ZnTe, ZnTe at 2.2 Å", "on_the_relaxed_bare_face": "each element's outermost atom lies at a depth of 0.0 Å for Te and 0.7 Å for Zn", "note": "The lattice lengths are the unstrained crystal's, and the bare levels the strained film's.", "hse06_gap_eV": 2.03, "r2scan_rvv10_gap_without_spin_orbit_coupling_eV": 1.83, "spin_orbit_coupling_included": true, "bare_ionisation_energy_eV": 5.38, "bare_electron_affinity_eV": 3.35}, "fit": "2 cells of ZnTe(110) on 3 of HfO₂(100), with [001] along [011], in 55.1 Å² and 135 atoms; the film is strained by +3.7% and +1.5% in the plane and −1.6% along its normal", "values": {"valence_offset_eV": 2.89, "conduction_offset_eV": -1.38, "work_of_separation_J_per_m2": 0.62, "shortest_distance_across_A": 1.96, "interface_dipole_eV": 1.09, "alignment": "straddling (type I), with the lower conduction edge in ZnTe and the higher valence edge in ZnTe"}, "standard_errors": {}, "definitions": {"valence_offset_eV": "The film's valence edge less the substrate's.", "conduction_offset_eV": "The film's conduction edge less the substrate's.", "work_of_separation_J_per_m2": "The energy to part the interface into two relaxed slabs, with the film still strained.", "shortest_distance_across_A": "The shortest distance between an atom of the substrate and one of the film.", "interface_dipole_eV": "How far joining raises the film's levels against the substrate's, from where a common vacuum level puts them."}, "search": ["the learned potential PET-MAD, with D3's dispersion, relaxed 32 placings, and has a work of separation of 0.64 J/m² for this one", "HfO₂ ends, before relaxing and in one cell of its face, in HfO₂, HfO₂ at 1.8 Å", "ZnTe ends, before relaxing and in one cell of its face, in ZnTe, ZnTe at 2.2 Å"], "other_endings": [], "bonding": "shortest distance across 1.96 Å (Zn–O, the film's atom first); contacts within 1.17 times their covalent radii and 0.7 Å of both atoms' shortest: Zn–O 3.6 per nm² at 1.96–2.03 Å, Te–Hf 3.6 per nm² at 2.97–2.99 Å", "structure": {"cell_A": [[3.564, 5.152, 0.0], [-7.128, 5.152, 0.0], [0.0, 0.0, 50.4]], "symbols": "Hf O O Hf O O Hf O O Hf O O Hf O O Hf O O Hf O O Hf O O Hf O O Hf O O Hf O O Hf O O Hf O O Hf O O Hf O O Hf O O Hf O O Hf O O Hf O O Hf O O Hf O O Hf O O Hf O O Hf O O Hf O O Hf O O Hf O O Hf O O Hf O O Hf O O Hf O O Hf O O Hf O O Zn Te Zn Te Zn Te Zn Te Zn Te Zn Te Zn Te Zn Te Zn Te Zn Te Zn Te Zn Te Zn Te Zn Te Zn Te Zn Te Zn Te Zn Te", "substrate_atoms": 99, "positions_from_the_learned_potential_A": [[-3.56, 7.2, 6.86], [-1.78, 6.06, 6.52], [-1.78, 8.49, 6.58], [-1.78, 4.68, 8.12], [-3.56, 5.85, 8.37], [-3.57, 8.47, 8.42], [-3.56, 7.67, 10.35], [-1.78, 6.72, 10.34], [-5.35, 4.14, 10.18], [-1.78, 5.15, 12.02], [-3.56, 6.19, 12.02], [-3.56, 8.77, 12.02], [-3.56, 7.73, 13.8], [-1.78, 6.69, 13.8], [-5.35, 4.11, 13.8], [-1.78, 5.15, 15.59], [-3.56, 6.19, 15.59], [-3.56, 8.77, 15.59], [-3.56, 7.73, 17.37], [-1.78, 6.69, 17.37], [-5.35, 4.11, 17.37], [-1.78, 5.15, 19.15], [-3.56, 6.19, 19.15], [-3.56, 8.77, 19.15], [-3.59, 7.62, 20.82], [-1.77, 6.8, 20.73], [-5.13, 4.16, 21.0], [-1.73, 4.76, 23.1], [-3.54, 6.09, 22.66], [-3.58, 8.73, 22.53], [-3.56, 7.53, 24.16], [-1.95, 6.24, 24.63], [-1.9, 8.75, 24.4], [-0.0, 2.05, 6.86], [-5.35, 6.06, 6.52], [1.78, 3.34, 6.58], [-5.35, 4.68, 8.12], [0.0, 0.69, 8.37], [-0.0, 3.31, 8.42], [0.0, 2.52, 10.35], [-5.35, 6.72, 10.34], [1.78, 4.14, 10.18], [-5.35, 5.15, 12.02], [0.0, 1.04, 12.02], [0.0, 3.61, 12.02], [0.0, 2.58, 13.8], [-5.35, 6.69, 13.8], [1.78, 4.11, 13.8], [-5.35, 5.15, 15.59], [0.0, 1.04, 15.59], [0.0, 3.61, 15.59], [0.0, 2.58, 17.37], [-5.35, 6.69, 17.37], [1.78, 4.11, 17.37], [-5.35, 5.15, 19.15], [0.0, 1.04, 19.15], [0.0, 3.61, 19.15], [-0.01, 2.6, 20.87], [-5.39, 6.69, 20.89], [1.66, 4.16, 20.95], [-5.29, 4.92, 22.87], [0.12, 0.86, 22.96], [-0.07, 3.45, 22.74], [0.14, 2.3, 24.45], [-5.09, 6.28, 24.8], [1.86, 3.64, 24.42], [-0.0, 7.2, 6.86], [1.78, 6.06, 6.52], [-1.78, 3.34, 6.58], [1.78, 4.68, 8.12], [0.0, 5.85, 8.37], [-3.57, 3.31, 8.42], [0.0, 7.67, 10.35], [-1.78, 1.57, 10.34], [-1.78, 4.14, 10.18], [1.78, 5.15, 12.02], [-0.0, 6.19, 12.02], [-3.56, 3.61, 12.02], [-3.56, 2.58, 13.8], [-1.78, 1.54, 13.8], [-1.78, 4.11, 13.8], [1.78, 5.15, 15.59], [-0.0, 6.19, 15.59], [-3.56, 3.61, 15.59], [-3.56, 2.58, 17.37], [-1.78, 1.54, 17.37], [-1.78, 4.11, 17.37], [1.78, 5.15, 19.15], [-0.0, 6.19, 19.15], [-3.56, 3.61, 19.15], [-3.55, 2.57, 20.89], [-1.75, 1.53, 21.06], [-1.82, 4.16, 21.0], [1.79, 5.03, 22.86], [-0.16, 6.02, 22.71], [-3.42, 3.48, 22.92], [-0.25, 7.31, 24.39], [-1.9, 1.44, 24.33], [-1.05, 3.89, 24.96], [-5.01, 5.69, 43.18], [-0.37, 0.84, 43.88], [2.38, 4.79, 41.69], [-3.85, 7.4, 41.62], [-4.75, 6.07, 39.49], [-0.3, 0.95, 39.53], [2.39, 4.78, 37.4], [-3.85, 7.4, 37.4], [-4.74, 6.07, 35.28], [-0.28, 0.96, 35.28], [2.39, 4.78, 33.17], [-3.85, 7.4, 33.17], [-4.73, 6.14, 30.98], [-0.27, 0.94, 31.08], [2.37, 4.69, 29.02], [-3.84, 7.36, 28.76], [-4.96, 5.73, 26.73], [-0.3, 1.17, 27.16], [-1.45, 3.11, 43.18], [-3.94, 3.42, 43.88], [-1.19, 7.36, 41.69], [-0.29, 4.83, 41.62], [-1.19, 3.49, 39.49], [-3.86, 3.52, 39.53], [-1.18, 7.36, 37.4], [-0.28, 4.82, 37.4], [-1.18, 3.5, 35.28], [-3.85, 3.53, 35.28], [-1.18, 7.36, 33.17], [-0.28, 4.82, 33.17], [-1.19, 3.47, 31.05], [-3.84, 3.59, 31.12], [-1.23, 7.34, 29.12], [-0.26, 4.88, 29.0], [-1.22, 3.75, 26.88], [-3.77, 3.45, 27.06]], "relaxed_positions_A": [[-3.56, 7.2, 6.86], [-1.78, 6.06, 6.52], [-1.78, 8.49, 6.58], [-1.78, 4.68, 8.12], [-3.56, 5.85, 8.37], [-3.57, 8.47, 8.42], [-3.56, 7.67, 10.35], [-1.78, 6.72, 10.34], [-5.35, 4.14, 10.18], [-1.78, 5.15, 12.02], [-3.56, 6.19, 12.02], [-3.56, 8.77, 12.02], [-3.56, 7.73, 13.8], [-1.78, 6.69, 13.8], [-5.35, 4.11, 13.8], [-1.78, 5.15, 15.59], [-3.56, 6.19, 15.59], [-3.56, 8.77, 15.59], [-3.56, 7.73, 17.37], [-1.78, 6.69, 17.37], [-5.35, 4.11, 17.37], [-1.78, 5.15, 19.15], [-3.56, 6.19, 19.15], [-3.56, 8.77, 19.15], [-3.59, 7.62, 20.83], [-1.77, 6.81, 20.72], [-5.13, 4.17, 21.0], [-1.73, 4.76, 23.1], [-3.55, 6.12, 22.64], [-3.56, 8.74, 22.54], [-3.57, 7.53, 24.16], [-1.96, 6.24, 24.62], [-1.89, 8.73, 24.41], [-0.0, 2.05, 6.86], [-5.35, 6.06, 6.52], [1.78, 3.34, 6.58], [-5.35, 4.68, 8.12], [0.0, 0.69, 8.37], [-0.0, 3.31, 8.42], [0.0, 2.52, 10.35], [-5.35, 6.72, 10.34], [1.78, 4.14, 10.18], [-5.35, 5.15, 12.02], [0.0, 1.04, 12.02], [0.0, 3.61, 12.02], [0.0, 2.58, 13.8], [-5.35, 6.69, 13.8], [1.78, 4.11, 13.8], [-5.35, 5.15, 15.59], [0.0, 1.04, 15.59], [0.0, 3.61, 15.59], [0.0, 2.58, 17.37], [-5.35, 6.69, 17.37], [1.78, 4.11, 17.37], [-5.35, 5.15, 19.15], [0.0, 1.04, 19.15], [0.0, 3.61, 19.15], [-0.01, 2.59, 20.87], [-5.39, 6.71, 20.86], [1.67, 4.15, 20.95], [-5.29, 4.92, 22.88], [0.13, 0.88, 22.91], [-0.09, 3.45, 22.73], [0.14, 2.3, 24.43], [-5.11, 6.28, 24.78], [1.85, 3.64, 24.39], [-0.0, 7.2, 6.86], [1.78, 6.06, 6.52], [-1.78, 3.34, 6.58], [1.78, 4.68, 8.12], [0.0, 5.85, 8.37], [-3.57, 3.31, 8.42], [0.0, 7.67, 10.35], [-1.78, 1.57, 10.34], [-1.78, 4.14, 10.18], [1.78, 5.15, 12.02], [0.0, 6.19, 12.02], [-3.56, 3.61, 12.02], [-3.56, 2.58, 13.8], [-1.78, 1.54, 13.8], [-1.78, 4.11, 13.8], [1.78, 5.15, 15.59], [0.0, 6.19, 15.59], [-3.56, 3.61, 15.59], [-3.56, 2.58, 17.37], [-1.78, 1.54, 17.37], [-1.78, 4.11, 17.37], [1.78, 5.15, 19.15], [0.0, 6.19, 19.15], [-3.56, 3.61, 19.15], [-3.55, 2.58, 20.9], [-1.76, 1.53, 21.03], [-1.83, 4.16, 20.99], [1.79, 5.04, 22.85], [-0.17, 6.03, 22.7], [-3.42, 3.49, 22.92], [-0.25, 7.31, 24.39], [-1.9, 1.45, 24.29], [-1.06, 3.88, 24.95], [-5.03, 5.66, 43.21], [-0.39, 0.82, 43.91], [2.36, 4.77, 41.71], [-3.87, 7.38, 41.64], [-4.77, 6.04, 39.52], [-0.31, 0.93, 39.55], [2.37, 4.76, 37.43], [-3.86, 7.38, 37.43], [-4.76, 6.05, 35.31], [-0.3, 0.94, 35.31], [2.37, 4.76, 33.19], [-3.86, 7.38, 33.19], [-4.73, 6.12, 31.0], [-0.27, 0.94, 31.12], [2.37, 4.68, 29.09], [-3.87, 7.34, 28.77], [-5.02, 5.69, 26.72], [-0.37, 1.07, 27.11], [-1.47, 3.09, 43.21], [-3.95, 3.4, 43.91], [-1.2, 7.34, 41.71], [-0.31, 4.81, 41.64], [-1.21, 3.47, 39.52], [-3.88, 3.5, 39.55], [-1.19, 7.34, 37.43], [-0.3, 4.8, 37.43], [-1.19, 3.47, 35.31], [-3.86, 3.51, 35.31], [-1.19, 7.34, 33.19], [-0.3, 4.8, 33.19], [-1.2, 3.45, 31.07], [-3.86, 3.57, 31.13], [-1.25, 7.32, 29.13], [-0.27, 4.86, 29.01], [-1.2, 3.7, 26.89], [-3.77, 3.43, 27.08]], "largest_force_eV_per_A": 0.079}, "run_times": ["structure search with the learned potential PET-MAD and D3 (135 atoms): 562 s on 16 vCPUs (AMD EPYC).", "r²SCAN+rVV10 potentials and edges of a bulk crystal in our DFT code, 2 runs (2 to 6 atoms): 4 s each on 16 vCPUs (AMD EPYC).", "HSE06 band edges of a bulk crystal in our DFT code, 2 runs (2 to 6 atoms): 7 to 26 s each on 16 vCPUs (AMD EPYC, Intel Xeon).", "r²SCAN+rVV10 relaxation of a slab in our DFT code, 3 runs (36 to 135 atoms): 38 to 592 s each on 16 vCPUs (AMD EPYC).", "r²SCAN+rVV10 single point of a slab in our DFT code, 3 runs (36 to 135 atoms): 31 to 320 s each on 16 vCPUs (AMD EPYC)."]}